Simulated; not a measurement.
{"series": "Paramagnetic pairs with Mg on a site of In in bixbyite In₂O₃, at the charge +2", "what_changes": "its partner (a small v is a vacancy)", "about": "These values are gathered from the members' own records, and the series may have further members that aren't given here. A pair of members is compared in the methods that have both. The methods disagree on it if two put it in opposite orders, each by more than any stated margin, and it's otherwise too close to tell if one is within that margin. Signs are counted likewise. A percentage is null where the mean size is within the margin. Agreement between methods doesn't show that they're right.", "quantities": [{"quantity": "the principal hyperfine coupling of ¹¹⁵In, for the shell and along the axis where it's largest in HSE06, in MHz", "methods_and_checks": ["These are calculated by DFT in VASP, in HSE06, a dielectric-dependent PBE0, r²SCAN and PBEsol, all at HSE06's static structure, with no spin–orbit coupling. Even in the hybrids, a small isotropic part can be off by tens of per cent or more for that reason, as each record's tests on radicals show. Each cell has one k-point. For the same spin density a coupling goes as 1/S. Against measured couplings, HSE06's median error in size was 7% for nuclei other than transition-metal guests' own, which passed our check, and 39% for those, which missed it: d³ and d⁵ ions were too small, and the d⁷ and d⁸ ions of Co, Ni and Cu too large."], "members": [{"member": "N_O, S = 1", "note": "on site 2 of In's 2 kinds (6 O at a mean 2.19 Å in the crystal)", "HSE06": -28.5, "DD-PBE0": -28.1, "r²SCAN": -28.5, "PBEsol": -5.97}, {"member": "v_O, S = 1/2", "note": "on site 2 of In's 2 kinds (6 O at a mean 2.19 Å in the crystal)", "HSE06": -156.0, "DD-PBE0": -152.0, "r²SCAN": -148.0, "PBEsol": -98.1}], "agreement": {"margin": 1.0, "all methods": {"on_each_member's_sign": {"agree": 2, "disagree": 0}, "on_each_pair's_order": {"agree": 1, "disagree": 0}}, "DD-PBE0 against HSE06": {"on_each_member's_sign": {"agree": 2, "disagree": 0}, "on_each_pair's_order": {"agree": 1, "disagree": 0}, "mean_difference": 2.2, "mean_absolute_difference_as_percent_of_the_mean_size": 2.4, "mean_absolute_difference_in_changes_between_members_as_percent_of_their_mean_size": 2.8}, "r²SCAN against HSE06": {"on_each_member's_sign": {"agree": 2, "disagree": 0}, "on_each_pair's_order": {"agree": 1, "disagree": 0}, "mean_difference": 4.0, "mean_absolute_difference_as_percent_of_the_mean_size": 4.3, "mean_absolute_difference_in_changes_between_members_as_percent_of_their_mean_size": 6.3}, "PBEsol against HSE06": {"on_each_member's_sign": {"agree": 2, "disagree": 0}, "on_each_pair's_order": {"agree": 1, "disagree": 0}, "mean_difference": 40.2, "mean_absolute_difference_as_percent_of_the_mean_size": 43.6, "mean_absolute_difference_in_changes_between_members_as_percent_of_their_mean_size": 27.7}}}, {"quantity": "the principal hyperfine coupling of ¹⁷O, for the shell and along the axis where it's largest in HSE06, in MHz", "methods_and_checks": ["These are calculated by DFT in VASP, in HSE06, a dielectric-dependent PBE0, r²SCAN and PBEsol, all at HSE06's static structure, with no spin–orbit coupling. Even in the hybrids, a small isotropic part can be off by tens of per cent or more for that reason, as each record's tests on radicals show. Each cell has one k-point. For the same spin density a coupling goes as 1/S. Against measured couplings, HSE06's median error in size was 7% for nuclei other than transition-metal guests' own, which passed our check, and 39% for those, which missed it: d³ and d⁵ ions were too small, and the d⁷ and d⁸ ions of Co, Ni and Cu too large."], "members": [{"member": "N_O, S = 1", "note": "on site 2 of In's 2 kinds (6 O at a mean 2.19 Å in the crystal)", "HSE06": -52.4, "DD-PBE0": -50.8, "PBEsol": -33.9}, {"member": "v_O, S = 1/2", "note": "on site 2 of In's 2 kinds (6 O at a mean 2.19 Å in the crystal)", "HSE06": -247.0, "DD-PBE0": -242.0, "r²SCAN": -251.0, "PBEsol": -172.0}]}]}